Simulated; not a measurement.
{"formula": "CoNi2Pt6", "space_group": "Fmmm", "property": "Bader charges", "method": {"name": "r²SCAN, with Bader's analysis of the density", "program": "our DFT code", "known_error": "In our tests on over 100 crystals, our DFT code's and VASP's mean charges of an element differed by 0.01 e in the median, and by about 0.3 e at most, in perchlorates, where our DFT code's match a calculation with all the electrons."}, "notes": ["A Bader charge is not an oxidation state: in a salt it's usually smaller, and in an alloy it also counts how the atoms share the space.", "Our own script averages the atoms' charges, and gives any maximum of the density on a bond between two like atoms of a non-metal or metalloid to those atoms.", "Electrons between the atoms, as in an electride, count as an atom's unless the density has a maximum there.", "The values leave out spin–orbit coupling.", "The remaining notes are on the crystal's structure and ground state.", "r²SCAN can give a metal moments that are too large, or that the real one lacks, and can choose the wrong order."], "values": {"mean_charges_e": {"Co": 0.71, "Ni": 0.46, "Pt": -0.27}, "mean_basin_volumes_Å3": {"Co": 9.5, "Ni": 9.8, "Pt": 16.1}}, "structure": {"cell": {"a": 3.864, "b": 11.199, "c": 11.593}, "sites": [["Co", "4a", 0, 0, 0], ["Ni", "8i", 0, 0, 0.3351], ["Pt", "8h", 0, 0.3426, 0], ["Pt", "16m", 0, 0.1568, 0.1669]], "relaxed_in": "r²SCAN", "starting_structure": "a guess, made by putting other elements into another crystal's structure, and relaxing or resizing it with learned potentials"}, "ground_state": {"method": "r²SCAN", "program": "our DFT code", "energy_above_hull_meV_per_atom": 0, "magnetic_order": "ferromagnetic"}, "run_times": {"this_property": ["Our DFT code, r²SCAN single point with Bader charges (9 atoms, 1,296 k-points, spin-polarised): 1.8 min on 16 vCPUs (AMD EPYC)."]}}